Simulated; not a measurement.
{"formula": "Y2Pt3Si2", "space_group": "Pbam", "property": "plasma frequency and Fermi velocity", "method": {"name": "r²SCAN", "program": "The DFT code and BoltzTraP2 26.3.1", "known_error": "In our tests on 28 metals, its plasma frequencies missed the measured ones by 13% in the median and were mostly too high, most of all in the magnets Fe and FeSn, at 1.7 and 2.6 times the measured."}, "notes": ["BoltzTraP2 interpolated the bands from 376 irreducible k-points. The sums over the Fermi surface are at 300 K, without spin–orbit coupling. The plasma frequency is Drude's, unscreened. All electrons are taken to have one mean free path λ, which isn't calculated. Correlations that make electrons heavier are left out."], "structure": {"cell": {"a": 6.682, "b": 8.872, "c": 4.173}, "sites": [["Y", "4g", 0.1121, 0.3298, 0], ["Pt", "2a", 0, 0, 0], ["Pt", "4h", 0.1976, 0.5918, 0.5], ["Si", "4h", 0.0732, 0.8585, 0.5]], "relaxed_in": "r²SCAN", "starting_structure": "a guess, made by putting other elements into another crystal's structure, and relaxing or resizing it with learned potentials"}, "values": {"plasma_frequency_eV": 2.42, "rms_fermi_velocity_1e5_m_per_s": 4.13, "resistivity_times_mean_free_path_1e-16_ohm_m2": 36.5, "lowest_plasma_frequency_eV": 1.93, "highest_plasma_frequency_eV": 3.01, "resistivity_times_mean_free_path_along_best_axis_1e-16_ohm_m2": 24.8, "resistivity_times_mean_free_path_along_worst_axis_1e-16_ohm_m2": 49.1}, "ground_state": {"method": "r²SCAN", "program": "dft", "energy_above_hull_meV_per_atom": 0, "magnetic_order": "none"}, "notes_on_the_results": {"notes": ["The plasma frequency is 3.01 eV along c, 2.20 along b and 1.93 along a, with a root mean square of 2.42. On their own k-mesh, these sums have 0.23 states per eV and atom at the Fermi level.", "The resistivity times λ is 24.8 × 10⁻¹⁶ Ω m² along c, 46.2 along b and 49.1 along a, with a harmonic mean of 36.5."]}, "run_times": {"this_property": ["r²SCAN single point with band energies, 5 runs (14 atoms, 200 k-points): from 11 s (bands at 69 k-points) to 18 s (bands at 320 k-points) on 16 vCPUs (AMD EPYC), summing to 74 s.", "BoltzTraP2, band interpolation and Boltzmann transport, 3 runs (14 atoms, 5 bands): from 2 s (69 irreducible k-points) to 2 s (376 irreducible k-points) on 4 vCPUs (AMD EPYC), summing to 6 s.", "Together these used 20 vCPU-minutes."]}}